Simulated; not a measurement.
{"material": "Pm-3m FeCo(110) on P-3m1 Nd₂O₃(01-11)", "family": "metals on semiconductors and insulators", "design": {"substrate": "Nd2O3", "film": "FeCo", "fit": 1}, "method": "One abrupt interface between two stoichiometric slabs in vacuum, at 0 K, with the film strained to the substrate. Indices are on the axes of each space group's standard setting. Each crystal was relaxed beforehand in r²SCAN+rVV10 in VASP. The learned potential PET-MAD ranked its faces and endings, and with D3 chose the arrangement, and but for magnetic metals and some other magnets set the film's thinning and inner displacements and each slab's far face, which DFT holds as they are. r²SCAN+rVV10 in our DFT code (PAW, 480 eV, dipole correction) relaxed up to 6 Å on each side of the interface, and the same atoms of each slab alone, for up to three pairs of endings. The values are those of the pair with the highest work of separation less the cost of its two cuts, which is the potential's less what the bare slabs gain in DFT. Band edges are those of the unstrained bulk crystals in HSE06, plus any spin–orbit shift from r²SCAN in VASP, lined up by the atoms' potentials in each slab's middle, and followed to the interface along any field there.", "check_against_measurements": {"summary": "The barriers were compared with published measurements on 249 pairs, whatever face was measured and with a pair's two barriers related by its measured gap, and were 0.45 eV off for electrons and 0.53 for holes (root mean square), with the largest misses on wide gaps. Their differences between two substrates under one metal beat predicting none, though for electrons only narrowly without the gaps of over 5 eV, but those between two metals on one substrate didn't: they were 0.44 eV off against 0.38, though 70% of those measured at 0.2 eV or more had the right sign. The works were compared with those of 62 pairs, mostly from liquid drops on ceramics or glass and then raised by 28% (the median by which the solid metals' calculated surface energies exceed their liquids' measured surface tensions), and were 0.76 J/m² too high on average, most of all on nitrides, SiC and diamond, and their differences were worse than predicting none (1.04 against 0.54 J/m²). The dipole is unchecked. Where two metals' barriers were calculated to differ by 0.65 eV or more, the measured difference was typically a third of that, so a ranking of metals is the calculation's, and may not hold in real contacts. The 25 electron barriers that were calculated at 0.6 eV or less, with 1.5 eV or more for holes, were 0.5 eV too low on average. About a fifth of the library was added after this comparison: most of its magnets, ordered alloys and semimetals, every crystal of over 24 atoms, and those with Pr, Nd or a noble gas. Eleven electron barriers with those metals, seven of them Cr's, were then 0.77 eV off, or 0.43 without Cr on BN, which was 2.2 eV too low. Three more were stopped unfinished.", "properties": {"electron barrier": {"bar": "missed, with an error in a change of substrate of 0.63 eV, against a bar of 0.40 and 1.31 for predicting no change", "least_change_taken_as_resolved": "0.65 eV"}, "hole barrier": {"bar": "missed, with an error in a change of substrate of 0.80 eV, against a bar of 0.40 and 1.71 for predicting no change", "least_change_taken_as_resolved": "0.8 eV"}}, "failed": {"a barrier's change between two metals on one substrate": "an error of 0.44 eV, against a bar of 0.40 and 0.38 for predicting no change", "work of separation": "an error in a change of 1.04 J/m², against a bar of 0.45 and 0.54 for predicting no change"}}, "known_limit": "Against measurements of liquid metals on crystals with a gap, this method's works of separation did worse than predicting no change. They are those of ideal, clean faces, and can be many times the measured ones, above all on diamond, SiC and nitrides.", "warnings": ["The 4f electrons of Nd are held in the core, as for a trivalent atom, by pslibrary's PAW files with an added f projector that was set by agreement with VASP.", "In real Nd₂O₃, 4f levels can lie inside this gap, which may then be narrower by half an eV or more, and neither code has them.", "Nothing tests how far the two crystals would react in time, or whether this interface could be grown. Other faces, endings or oxygen contents can give very different values."], "substrate": {"formula": "Nd2O3", "space_group": "P-3m1", "lattice_lengths_A": [3.841, 3.841, 5.984], "face": "(01-11)", "cells_in_the_ending": 1, "outer_planes_before_relaxing": "O, NdO at 0.8 Å, Nd at 1.2 Å, O at 1.8 Å", "on_the_relaxed_bare_face": "each element's outermost atom lies at a depth of 0.0 Å for O and 0.7 Å for Nd", "hse06_gap_eV": 5.27, "r2scan_rvv10_gap_without_spin_orbit_coupling_eV": 4.22, "spin_orbit_coupling_included": true, "bare_ionisation_energy_eV": 6.21, "bare_electron_affinity_eV": 0.94}, "film": {"formula": "FeCo", "space_group": "Pm-3m", "lattice_lengths_A": [2.828, 2.828, 2.828], "face": "(110)", "cells_in_the_ending": 1, "outer_planes_before_relaxing": "FeCo, FeCo at 2.0 Å", "on_the_relaxed_bare_face": "each element's outermost atom lies at a depth of 0.0 Å for Fe and 0.2 Å for Co", "note": "The lattice lengths are the unstrained crystal's, and the bare levels the strained film's.", "bare_work_function_eV": 5.17}, "fit": "5 cells of FeCo(110) on 2 of Nd₂O₃(01-11), with [1-10] along [2-1-10], in 52.6 Å² and 130 atoms; the film is strained by −3.2% and −4.0% in the plane and +3.9% along its normal", "values": {"electron_barrier_eV": 2.33, "hole_barrier_eV": 2.94, "work_of_separation_J_per_m2": 1.48, "shortest_distance_across_A": 1.9, "interface_dipole_eV": 1.9}, "standard_errors": {}, "definitions": {"electron_barrier_eV": "The substrate's conduction edge less the Fermi level.", "hole_barrier_eV": "The Fermi level less the substrate's valence edge.", "work_of_separation_J_per_m2": "The energy to part the interface into two relaxed slabs, with the film still strained.", "shortest_distance_across_A": "The shortest distance between an atom of the substrate and one of the film.", "interface_dipole_eV": "How far joining raises the film's levels against the substrate's, from where a common vacuum level puts them."}, "search": ["the learned potential PET-MAD, with D3's dispersion, relaxed 32 placings, and has a work of separation of 1.56 J/m² for this one", "Nd₂O₃ ends, before relaxing and in one cell of its face, in O, NdO at 0.8 Å, Nd at 1.2 Å, O at 1.8 Å", "FeCo ends, before relaxing and in one cell of its face, in FeCo, FeCo at 2.0 Å", "the potential has no spin, and was given La in place of Nd, Cr in place of Fe and Ni in place of Co", "in the search, ferromagnetic FeCo kept its bulk's structure throughout"], "other_endings": [], "bonding": "shortest distance across 1.90 Å (Fe–O, the film's atom first); contacts within 1.17 times their covalent radii and 0.7 Å of both atoms' shortest: Fe–O 5.7 per nm² at 1.90–2.24 Å, Co–O 1.9 per nm² at 2.04 Å, Co–Nd 7.6 per nm² at 3.02–3.67 Å, Fe–Nd 5.7 per nm² at 3.27–3.77 Å", "structure": {"cell_A": [[3.841, 0.0, 0.0], [0.0, 13.692, 0.0], [0.0, 0.0, 46.08]], "symbols": "O Nd O Nd O O Nd O Nd O O Nd O Nd O O Nd O Nd O O Nd O Nd O O Nd O Nd O O Nd O Nd O O Nd O Nd O O Nd O Nd O O Nd O Nd O O Nd O Nd O O Nd O Nd O O Nd O Nd O O Nd O Nd O Fe Co Fe Co Fe Co Fe Co Fe Co Fe Co Fe Co Fe Co Fe Co Fe Co Fe Co Fe Co Fe Co Fe Co Fe Co Fe Co Fe Co Fe Co Fe Co Fe Co Fe Co Fe Co Fe Co Fe Co Fe Co Fe Co Fe Co Fe Co Fe Co Fe Co", "substrate_atoms": 70, "positions_from_the_learned_potential_A": [[1.92, 5.88, 6.97], [3.84, 4.71, 7.61], [1.92, 2.78, 8.01], [3.84, 1.03, 8.13], [0.0, 6.77, 8.85], [0.0, 4.23, 9.9], [1.92, 3.06, 10.59], [3.84, 1.26, 10.78], [0.0, 6.3, 11.13], [1.92, 5.15, 11.81], [1.92, 2.55, 12.96], [0.0, 1.45, 13.62], [0.0, 6.47, 13.87], [1.92, 4.64, 14.12], [0.0, 3.54, 14.78], [3.84, 0.93, 15.87], [0.0, 6.68, 16.53], [1.92, 4.85, 16.78], [3.84, 3.02, 17.03], [1.92, 1.92, 17.69], [3.84, 6.16, 18.78], [1.92, 5.06, 19.43], [0.0, 3.23, 19.69], [1.92, 1.4, 19.94], [0.0, 0.3, 20.59], [2.04, 4.49, 21.76], [0.12, 3.4, 22.54], [2.0, 1.64, 22.99], [2.08, 6.65, 22.9], [0.17, 5.48, 23.59], [0.18, 3.1, 25.02], [2.11, 1.84, 25.62], [3.73, 0.13, 25.44], [0.38, 5.28, 25.88], [2.59, 3.97, 27.41], [3.84, 12.72, 6.97], [1.92, 11.55, 7.61], [0.0, 9.63, 8.01], [1.92, 7.88, 8.13], [1.92, 13.61, 8.85], [1.92, 11.08, 9.9], [3.84, 9.91, 10.59], [1.92, 8.11, 10.78], [1.92, 13.15, 11.13], [0.0, 12.0, 11.81], [3.84, 9.4, 12.96], [1.92, 8.3, 13.62], [1.92, 13.31, 13.87], [3.84, 11.48, 14.12], [1.92, 10.38, 14.78], [1.92, 7.78, 15.87], [1.92, 13.53, 16.53], [0.0, 11.7, 16.78], [1.92, 9.87, 17.03], [0.0, 8.77, 17.69], [1.92, 13.01, 18.78], [0.0, 11.91, 19.43], [1.92, 10.08, 19.69], [3.84, 8.25, 19.94], [1.92, 7.15, 20.59], [3.75, 11.39, 21.77], [1.81, 10.23, 22.5], [3.72, 8.5, 22.74], [3.75, 13.47, 22.95], [1.83, 12.3, 23.67], [1.54, 9.78, 24.94], [3.44, 8.77, 25.74], [2.24, 6.67, 25.41], [1.44, 12.01, 25.97], [3.34, 10.9, 26.82], [1.23, 2.62, 39.11], [3.15, 3.98, 39.11], [3.15, 2.62, 37.03], [1.23, 3.98, 37.03], [1.23, 2.62, 34.95], [3.15, 3.98, 34.95], [3.15, 2.62, 32.87], [1.23, 3.98, 32.87], [1.23, 2.62, 30.8], [3.15, 3.98, 30.8], [3.15, 2.62, 28.72], [1.23, 3.98, 28.72], [1.23, 5.35, 39.11], [3.15, 6.72, 39.11], [3.15, 5.35, 37.03], [1.23, 6.72, 37.03], [1.23, 5.35, 34.95], [3.15, 6.72, 34.95], [3.15, 5.35, 32.87], [1.23, 6.72, 32.87], [1.23, 5.35, 30.8], [3.15, 6.72, 30.8], [3.15, 5.35, 28.72], [1.23, 6.72, 28.72], [1.23, 8.09, 39.11], [3.15, 9.46, 39.11], [3.15, 8.09, 37.03], [1.23, 9.46, 37.03], [1.23, 8.09, 34.95], [3.15, 9.46, 34.95], [3.15, 8.09, 32.87], [1.23, 9.46, 32.87], [1.23, 8.09, 30.8], [3.15, 9.46, 30.8], [3.15, 8.09, 28.72], [1.23, 9.46, 28.72], [1.23, 10.83, 39.11], [3.15, 12.2, 39.11], [3.15, 10.83, 37.03], [1.23, 12.2, 37.03], [1.23, 10.83, 34.95], [3.15, 12.2, 34.95], [3.15, 10.83, 32.87], [1.23, 12.2, 32.87], [1.23, 10.83, 30.8], [3.15, 12.2, 30.8], [3.15, 10.83, 28.72], [1.23, 12.2, 28.72], [1.23, 13.57, 39.11], [3.15, 1.25, 39.11], [3.15, 13.57, 37.03], [1.23, 1.25, 37.03], [1.23, 13.57, 34.95], [3.15, 1.25, 34.95], [3.15, 13.57, 32.87], [1.23, 1.25, 32.87], [1.23, 13.57, 30.8], [3.15, 1.25, 30.8], [3.15, 13.57, 28.72], [1.23, 1.25, 28.72]], "relaxed_positions_A": [[1.92, 5.88, 6.97], [3.84, 4.71, 7.61], [1.92, 2.78, 8.01], [3.84, 1.03, 8.13], [0.0, 6.77, 8.85], [0.0, 4.23, 9.9], [1.92, 3.06, 10.59], [3.84, 1.26, 10.78], [0.0, 6.3, 11.13], [1.92, 5.15, 11.81], [1.92, 2.55, 12.96], [0.0, 1.45, 13.62], [0.0, 6.47, 13.87], [1.92, 4.64, 14.12], [0.0, 3.54, 14.78], [3.84, 0.93, 15.87], [0.0, 6.68, 16.53], [1.92, 4.85, 16.78], [3.84, 3.02, 17.03], [1.92, 1.92, 17.69], [3.84, 6.16, 18.78], [1.92, 5.06, 19.43], [0.0, 3.23, 19.69], [1.92, 1.4, 19.94], [0.0, 0.3, 20.59], [2.03, 4.47, 21.68], [0.11, 3.4, 22.43], [2.02, 1.64, 22.78], [2.07, 6.58, 22.84], [0.15, 5.47, 23.47], [0.19, 3.05, 24.8], [2.12, 1.86, 25.41], [3.76, 0.11, 25.25], [0.34, 5.19, 25.75], [2.32, 3.99, 26.96], [3.84, 12.72, 6.97], [1.92, 11.55, 7.61], [0.0, 9.63, 8.01], [1.92, 7.88, 8.13], [1.92, 13.61, 8.85], [1.92, 11.08, 9.9], [3.84, 9.91, 10.59], [1.92, 8.11, 10.78], [1.92, 13.15, 11.13], [0.0, 12.0, 11.81], [3.84, 9.4, 12.96], [1.92, 8.3, 13.62], [1.92, 13.31, 13.87], [3.84, 11.48, 14.12], [1.92, 10.38, 14.78], [1.92, 7.78, 15.87], [1.92, 13.53, 16.53], [0.0, 11.7, 16.78], [1.92, 9.87, 17.03], [0.0, 8.77, 17.69], [1.92, 13.01, 18.78], [0.0, 11.91, 19.43], [1.92, 10.08, 19.69], [3.84, 8.25, 19.94], [1.92, 7.15, 20.59], [3.76, 11.34, 21.67], [1.83, 10.24, 22.37], [3.71, 8.48, 22.65], [3.74, 13.43, 22.85], [1.84, 12.3, 23.49], [1.62, 9.75, 24.69], [3.52, 8.74, 25.41], [2.19, 6.69, 25.28], [1.51, 11.97, 25.73], [3.46, 10.86, 26.41], [1.18, 2.64, 38.82], [3.1, 4.0, 38.82], [3.1, 2.64, 36.74], [1.18, 4.0, 36.74], [1.18, 2.64, 34.66], [3.1, 4.0, 34.66], [3.1, 2.63, 32.62], [1.19, 4.0, 32.63], [1.18, 2.63, 30.57], [3.1, 4.0, 30.58], [3.1, 2.65, 28.43], [1.17, 4.0, 28.64], [1.18, 5.37, 38.82], [3.1, 6.74, 38.82], [3.1, 5.37, 36.74], [1.18, 6.74, 36.74], [1.18, 5.37, 34.66], [3.1, 6.74, 34.66], [3.1, 5.37, 32.63], [1.19, 6.74, 32.63], [1.17, 5.37, 30.59], [3.1, 6.73, 30.61], [3.06, 5.39, 28.54], [1.15, 6.75, 28.66], [1.18, 8.11, 38.82], [3.1, 9.48, 38.82], [3.1, 8.11, 36.74], [1.18, 9.48, 36.74], [1.18, 8.11, 34.66], [3.1, 9.48, 34.66], [3.11, 8.12, 32.62], [1.19, 9.48, 32.63], [1.19, 8.12, 30.59], [3.11, 9.49, 30.59], [3.1, 8.07, 28.59], [1.22, 9.44, 28.67], [1.18, 10.85, 38.82], [3.1, 12.22, 38.82], [3.1, 10.85, 36.74], [1.18, 12.22, 36.74], [1.18, 10.85, 34.66], [3.1, 12.22, 34.66], [3.11, 10.85, 32.62], [1.19, 12.22, 32.63], [1.19, 10.85, 30.57], [3.12, 12.21, 30.58], [3.18, 10.85, 28.28], [1.24, 12.25, 28.72], [1.18, 13.59, 38.82], [3.1, 1.27, 38.82], [3.1, 13.59, 36.74], [1.18, 1.27, 36.74], [1.18, 13.59, 34.66], [3.1, 1.27, 34.66], [3.11, 13.59, 32.61], [1.19, 1.27, 32.63], [1.19, 13.59, 30.59], [3.11, 1.27, 30.57], [3.13, 13.61, 28.48], [1.19, 1.26, 28.64]], "largest_force_eV_per_A": 0.073}, "run_times": ["structure search with the learned potential PET-MAD and D3 (130 atoms): 128 s on 16 vCPUs (AMD EPYC).", "r²SCAN+rVV10 potentials and edges of a bulk crystal in our DFT code (5 atoms): 8 s on 16 vCPUs (AMD EPYC).", "HSE06 band edges of a bulk crystal in our DFT code (5 atoms): 29 s on 16 vCPUs (AMD EPYC).", "r²SCAN+rVV10 relaxation of a slab in our DFT code, 4 runs (60 to 130 atoms): 224 to 4,070 s each on 16 vCPUs (Intel Xeon).", "r²SCAN+rVV10 single point of a slab in our DFT code, 3 runs (60 to 130 atoms): 66 to 593 s each on 16 vCPUs (Intel Xeon)."]}